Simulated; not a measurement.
{"material": "Cmcm VB(010) on Ia-3 Gd₂O₃(110)", "family": "metals on semiconductors and insulators", "design": {"substrate": "Gd2O3", "film": "VB", "fit": 1}, "method": "One abrupt interface between two stoichiometric slabs in vacuum, at 0 K, with the film strained to the substrate. Indices are on the axes of each space group's standard setting. Each crystal was relaxed beforehand in r²SCAN+rVV10 in VASP. The learned potential PET-MAD ranked its faces and endings, and with D3 chose the arrangement, and but for magnetic metals and some other magnets set the film's thinning and inner displacements and each slab's far face, which DFT holds as they are. r²SCAN+rVV10 in our DFT code (PAW, 480 eV, dipole correction) relaxed up to 6 Å on each side of the interface, and the same atoms of each slab alone, for up to three pairs of endings. The values are those of the pair with the highest work of separation less the cost of its two cuts, which is the potential's less what the bare slabs gain in DFT. Band edges are those of the unstrained bulk crystals in HSE06, plus any spin–orbit shift from r²SCAN in VASP, lined up by the atoms' potentials in each slab's middle, and followed to the interface along any field there.", "check_against_measurements": {"summary": "The barriers were compared with published measurements on 249 pairs, whatever face was measured and with a pair's two barriers related by its measured gap, and were 0.45 eV off for electrons and 0.53 for holes (root mean square), with the largest misses on wide gaps. Their differences between two substrates under one metal beat predicting none, though for electrons only narrowly without the gaps of over 5 eV, but those between two metals on one substrate didn't: they were 0.44 eV off against 0.38, though 70% of those measured at 0.2 eV or more had the right sign. The works were compared with those of 62 pairs, mostly from liquid drops on ceramics or glass and then raised by 28% (the median by which the solid metals' calculated surface energies exceed their liquids' measured surface tensions), and were 0.76 J/m² too high on average, most of all on nitrides, SiC and diamond, and their differences were worse than predicting none (1.04 against 0.54 J/m²). The dipole is unchecked. Where two metals' barriers were calculated to differ by 0.65 eV or more, the measured difference was typically a third of that, so a ranking of metals is the calculation's, and may not hold in real contacts. The 25 electron barriers that were calculated at 0.6 eV or less, with 1.5 eV or more for holes, were 0.5 eV too low on average. About a fifth of the library was added after this comparison: most of its magnets, ordered alloys and semimetals, every crystal of over 24 atoms, and those with Pr, Nd or a noble gas. Eleven electron barriers with those metals, seven of them Cr's, were then 0.77 eV off, or 0.43 without Cr on BN, which was 2.2 eV too low. Three more were stopped unfinished.", "properties": {"electron barrier": {"bar": "missed, with an error in a change of substrate of 0.63 eV, against a bar of 0.40 and 1.31 for predicting no change", "least_change_taken_as_resolved": "0.65 eV"}, "hole barrier": {"bar": "missed, with an error in a change of substrate of 0.80 eV, against a bar of 0.40 and 1.71 for predicting no change", "least_change_taken_as_resolved": "0.8 eV"}}, "failed": {"a barrier's change between two metals on one substrate": "an error of 0.44 eV, against a bar of 0.40 and 0.38 for predicting no change", "work of separation": "an error in a change of 1.04 J/m², against a bar of 0.45 and 0.54 for predicting no change"}}, "known_limit": "Against measurements of liquid metals on crystals with a gap, this method's works of separation did worse than predicting no change. They are those of ideal, clean faces, and can be many times the measured ones, above all on diamond, SiC and nitrides. Where our DFT code holds a lanthanide's 4f shell in the core, it uses pslibrary's PAW files with an added f projector. That projector was set by agreement with VASP, so a repeat in VASP isn't wholly independent.", "warnings": ["The 4f electrons of Gd are held in the core, as for a trivalent atom, by pslibrary's PAW files with an added f projector that was set by agreement with VASP.", "Only those faces of Gd₂O₃ that have small cells were tried, so it may have one of lower energy.", "Nothing tests how far the two crystals would react in time, or whether this interface could be grown. Other faces, endings or oxygen contents can give very different values."], "substrate": {"formula": "Gd2O3", "space_group": "Ia-3", "lattice_lengths_A": [10.717, 10.717, 10.717], "face": "(110)", "cells_in_the_ending": 1, "outer_planes_before_relaxing": "Gd₃O₃, GdO₃ at 0.4 Å, GdO₃ at 1.9 Å, Gd₃O₂ at 2.2 Å", "on_the_relaxed_bare_face": "each element's outermost atom lies at a depth of 0.0 Å for O and 0.0 Å for Gd", "hse06_gap_eV": 5.39, "r2scan_rvv10_gap_without_spin_orbit_coupling_eV": 4.34, "spin_orbit_coupling_included": true, "bare_ionisation_energy_eV": 5.69, "bare_electron_affinity_eV": 0.29}, "film": {"formula": "VB", "space_group": "Cmcm", "lattice_lengths_A": [3.031, 7.999, 2.955], "face": "(010)", "cells_in_the_ending": 1, "outer_planes_before_relaxing": "V, B at 0.7 Å, B at 1.7 Å, V at 2.4 Å", "on_the_relaxed_bare_face": "each element's outermost atom lies at a depth of 0.0 Å for V and 0.6 Å for B", "note": "The lattice lengths are the unstrained crystal's, and the bare levels the strained film's.", "bare_work_function_eV": 3.91}, "fit": "9 cells of VB(010) on 1 of Gd₂O₃(110), with [10-3] along [1-1-1], in 81.2 Å² and 208 atoms; the film is strained by +2.1% and −1.3% in the plane and −0.1% along its normal", "values": {"electron_barrier_eV": 1.11, "hole_barrier_eV": 4.29, "work_of_separation_J_per_m2": 1.94, "shortest_distance_across_A": 1.81, "interface_dipole_eV": 2.51}, "standard_errors": {"work_of_separation_J_per_m2": 0.04, "electron_barrier_eV": 0.06, "hole_barrier_eV": 0.06, "interface_dipole_eV": 0.05, "shortest_distance_across_A": 0.02}, "definitions": {"electron_barrier_eV": "The substrate's conduction edge less the Fermi level.", "hole_barrier_eV": "The Fermi level less the substrate's valence edge.", "work_of_separation_J_per_m2": "The energy to part the interface into two relaxed slabs, with the film still strained.", "shortest_distance_across_A": "The shortest distance between an atom of the substrate and one of the film.", "interface_dipole_eV": "How far joining raises the film's levels against the substrate's, from where a common vacuum level puts them.", "standard_errors": "Rough allowances for tied endings, a field in a slab, charge in r²SCAN's bands or a semimetal's gap on the k-mesh. They aren't statistical, and leave out the method's own error."}, "search": ["the learned potential PET-MAD, with D3's dispersion, relaxed 64 placings of 4 pairs of endings, and has a work of separation of 2.15 J/m² for this one", "Gd₂O₃ ends, before relaxing and in one cell of its face, in Gd₃O₃, GdO₃ at 0.4 Å, GdO₃ at 1.9 Å, Gd₃O₂ at 2.2 Å", "VB ends, before relaxing and in one cell of its face, in V, B at 0.7 Å, B at 1.7 Å, V at 2.4 Å", "the potential has no spin, and was given Y in place of Gd"], "other_endings": ["in the same DFT with Gd₂O₃ ending in GdO₃, Gd₃O₂ at 0.4 Å, O at 0.6 Å, Gd₃O₃ at 2.1 Å, which ranks 0.07 J/m² behind: electron barrier 0.99 eV, hole barrier 4.40 eV, dipole +2.42 eV and work of separation 1.87 J/m², with a bare ionisation energy of 5.90 eV for Gd₂O₃ and V–O nearest across (its joined cell's furthest atom, of Gd, moved 0.69 Å)", "in the same DFT with Gd₂O₃ ending in GdO₃, Gd₃O₂ at 0.4 Å, O at 0.6 Å, Gd₃O₃ at 2.1 Å and VB ending in B, V at 0.7 Å, V at 2.3 Å, B at 3.0 Å, which ranks 0.93 J/m² behind: electron barrier 1.87 eV, hole barrier 3.52 eV, dipole +2.99 eV and work of separation 1.37 J/m², with a bare ionisation energy of 5.90 eV for Gd₂O₃, a bare work function of 5.37 eV for VB and B–O nearest across (its joined cell's furthest atom, of V, moved 0.85 Å)", "another pair of endings ties with the first, in this ranking or in the potential's alone, so its values could have come first"], "bonding": "shortest distance across 1.81 Å (V–O, the film's atom first); contacts within 1.17 times their covalent radii and 0.7 Å of both atoms' shortest: V–O 7.4 per nm² at 1.81–2.29 Å, V–Gd 4.9 per nm² at 2.73–3.23 Å, B–Gd 4.9 per nm² at 2.80–3.10 Å", "structure": {"cell_A": [[9.281, 0.0, 0.0], [-3.094, 8.75, 0.0], [0.0, 0.0, 43.2]], "symbols": "O Gd O O Gd Gd O O Gd O Gd O O O Gd Gd O O O Gd O Gd O O Gd Gd O O Gd O Gd O O O Gd Gd O O O Gd O Gd O O Gd Gd O O Gd O Gd O O O Gd Gd O O O Gd O Gd O O Gd Gd O O Gd O Gd O O O Gd Gd O O O Gd O Gd O O Gd Gd O O Gd O Gd O O O Gd Gd O O O Gd V B B V V B B V V B B V V B B V V B B V V B B V V B B V V B B V V B B V V B B V V B B V V B B V V B B V V B B V V B B V V B B V V B B V V B B V V B B V V B B V V B B V V B B V V B B V V B B V V B B V V B B V V B B V", "substrate_atoms": 100, "positions_from_the_learned_potential_A": [[0.88, 4.3, 6.97], [4.34, 0.21, 7.17], [3.85, 2.33, 7.04], [6.72, 5.98, 7.21], [1.56, 2.26, 7.35], [4.66, 6.6, 7.36], [2.48, 7.08, 7.25], [-0.64, 2.02, 7.55], [-1.24, 4.23, 7.51], [2.29, 0.02, 7.57], [1.75, 5.41, 8.67], [5.31, 7.93, 8.88], [5.32, 0.85, 8.96], [4.09, 5.29, 8.94], [4.47, 3.04, 9.05], [-1.75, 7.35, 8.96], [6.68, 3.42, 9.18], [2.13, 3.16, 9.25], [-0.47, 5.47, 9.19], [7.56, 1.28, 9.28], [-0.74, 8.64, 10.59], [4.43, 6.73, 10.72], [2.1, 6.54, 10.67], [-0.47, 2.34, 10.85], [-1.54, 4.38, 10.93], [4.63, 0.0, 10.94], [6.66, 6.42, 10.99], [4.1, 2.22, 11.17], [1.75, 2.04, 11.16], [6.93, 0.08, 11.25], [-1.35, 7.52, 12.53], [6.68, 3.27, 12.6], [4.1, 5.64, 12.62], [-0.49, 5.32, 12.7], [1.74, 5.74, 12.77], [7.93, 1.37, 12.77], [2.08, 3.5, 12.84], [0.86, 7.94, 12.92], [0.86, 0.82, 12.94], [4.45, 3.42, 13.01], [3.95, 8.74, 14.34], [7.54, 4.51, 14.43], [-2.35, 6.8, 14.44], [3.83, 1.87, 14.57], [4.64, 6.56, 14.66], [1.55, 2.19, 14.66], [-0.74, 2.5, 14.76], [2.35, 6.32, 14.89], [1.74, 8.61, 14.9], [5.33, 4.38, 14.98], [7.93, 0.96, 16.32], [2.24, 3.55, 16.39], [-0.86, 5.19, 16.4], [1.01, 0.88, 16.49], [-1.74, 7.38, 16.56], [4.45, 3.01, 16.56], [0.49, 7.81, 16.63], [5.18, 7.49, 16.71], [5.7, 1.11, 16.72], [1.35, 5.61, 16.8], [5.45, 4.3, 18.13], [1.35, 2.32, 18.21], [8.27, 2.14, 18.23], [2.6, 6.7, 18.36], [4.64, 0.0, 18.45], [-1.55, 4.38, 18.45], [3.58, 2.05, 18.55], [-2.08, 6.61, 18.68], [4.83, 6.43, 18.69], [0.74, 4.45, 18.77], [4.84, 3.14, 20.04], [0.48, 7.65, 20.18], [1.0, 1.21, 20.13], [5.68, 0.94, 20.28], [7.9, 1.33, 20.24], [1.76, 5.76, 20.26], [5.17, 7.83, 20.47], [7.06, 3.56, 20.53], [3.97, 5.18, 20.51], [-1.76, 7.78, 20.49], [0.93, 4.37, 21.8], [4.38, 0.11, 21.95], [3.78, 2.4, 21.93], [6.91, 6.15, 22.11], [1.52, 2.16, 22.12], [4.64, 6.47, 22.21], [2.44, 6.95, 22.27], [8.56, 1.9, 22.27], [-1.2, 4.2, 22.45], [2.19, 0.03, 22.45], [1.78, 5.29, 23.7], [5.33, 7.8, 24.01], [5.16, 0.91, 23.99], [3.94, 4.99, 23.98], [4.91, 3.1, 23.73], [-1.77, 7.4, 23.86], [7.06, 3.25, 24.18], [1.23, 3.14, 24.17], [-0.32, 5.81, 24.13], [7.37, 0.93, 23.82], [5.15, 4.72, 36.23], [7.04, 3.74, 35.67], [5.67, 3.26, 34.66], [7.56, 2.29, 33.99], [5.67, 3.26, 32.34], [6.53, 5.2, 31.69], [5.15, 4.72, 30.68], [7.04, 3.74, 30.03], [5.15, 4.72, 28.38], [7.03, 3.74, 27.74], [5.63, 3.23, 26.71], [7.54, 2.42, 26.1], [6.18, 1.8, 36.23], [8.07, 0.83, 35.67], [6.7, 0.34, 34.66], [5.5, 8.12, 33.99], [6.7, 0.34, 32.34], [7.56, 2.29, 31.69], [6.18, 1.8, 30.68], [8.07, 0.83, 30.02], [6.17, 1.8, 28.36], [8.07, 0.84, 27.68], [6.71, 0.38, 26.66], [5.48, 8.1, 26.04], [4.12, 7.63, 36.23], [6.01, 6.66, 35.67], [4.64, 6.18, 34.66], [6.53, 5.2, 33.99], [4.64, 6.18, 32.34], [5.5, 8.12, 31.69], [4.12, 7.63, 30.68], [6.01, 6.66, 30.02], [4.12, 7.65, 28.36], [6.02, 6.66, 27.69], [4.66, 6.17, 26.73], [6.53, 5.1, 26.11], [2.4, 3.74, 36.23], [4.29, 2.77, 35.67], [2.92, 2.29, 34.66], [4.81, 1.31, 33.99], [2.92, 2.29, 32.34], [3.78, 4.23, 31.69], [2.4, 3.74, 30.68], [4.29, 2.77, 30.02], [2.4, 3.75, 28.36], [4.28, 2.76, 27.69], [2.93, 2.31, 26.7], [4.77, 1.24, 25.98], [3.43, 0.83, 36.23], [2.23, 8.6, 35.67], [0.85, 8.12, 34.66], [2.75, 7.15, 33.99], [0.86, 8.12, 32.34], [4.81, 1.31, 31.69], [3.43, 0.83, 30.68], [2.23, 8.6, 30.02], [3.42, 0.83, 28.36], [2.23, 8.63, 27.69], [0.86, 8.08, 26.7], [2.78, 7.15, 26.16], [1.37, 6.66, 36.23], [3.26, 5.69, 35.67], [1.89, 5.2, 34.66], [3.78, 4.23, 33.99], [1.89, 5.2, 32.34], [2.75, 7.15, 31.69], [1.37, 6.66, 30.68], [3.26, 5.69, 30.02], [1.38, 6.65, 28.36], [3.26, 5.68, 27.71], [1.88, 5.19, 26.65], [3.8, 4.31, 26.07], [-0.35, 2.77, 36.23], [1.54, 1.8, 35.67], [0.17, 1.31, 34.66], [2.06, 0.34, 33.99], [0.17, 1.31, 32.34], [1.03, 3.26, 31.69], [-0.35, 2.77, 30.68], [1.54, 1.8, 30.02], [-0.35, 2.77, 28.38], [1.53, 1.83, 27.71], [0.15, 1.32, 26.69], [2.1, 0.36, 26.2], [-2.41, 8.61, 36.23], [-0.52, 7.63, 35.67], [-1.9, 7.15, 34.66], [-0.0, 6.18, 33.99], [-1.89, 7.15, 32.34], [2.06, 0.34, 31.69], [-2.41, 8.61, 30.68], [-0.52, 7.64, 30.02], [-2.41, 8.6, 28.35], [-0.52, 7.6, 27.71], [-1.9, 7.12, 26.65], [-0.01, 6.16, 26.03], [-1.38, 5.69, 36.23], [0.51, 4.71, 35.67], [-0.86, 4.23, 34.66], [1.03, 3.26, 33.99], [-0.86, 4.23, 32.34], [-0.0, 6.18, 31.69], [-1.38, 5.69, 30.68], [0.51, 4.72, 30.02], [-1.38, 5.69, 28.37], [0.53, 4.71, 27.69], [-0.84, 4.24, 26.77], [1.04, 3.18, 25.94]], "relaxed_positions_A": [[0.88, 4.3, 6.97], [4.34, 0.21, 7.17], [3.85, 2.33, 7.04], [6.72, 5.98, 7.21], [1.56, 2.26, 7.35], [4.66, 6.6, 7.36], [2.48, 7.08, 7.25], [-0.64, 2.02, 7.55], [-1.24, 4.23, 7.51], [2.29, 0.02, 7.57], [1.75, 5.41, 8.67], [5.31, 7.93, 8.88], [5.32, 0.85, 8.96], [4.09, 5.29, 8.94], [4.47, 3.04, 9.05], [-1.75, 7.35, 8.96], [6.68, 3.42, 9.18], [2.13, 3.16, 9.25], [-0.47, 5.47, 9.19], [7.56, 1.28, 9.28], [-0.74, 8.64, 10.59], [4.43, 6.73, 10.72], [2.1, 6.54, 10.67], [-0.47, 2.34, 10.85], [-1.54, 4.38, 10.93], [4.63, 0.0, 10.94], [6.66, 6.42, 10.99], [4.1, 2.22, 11.17], [1.75, 2.04, 11.16], [6.93, 0.08, 11.25], [-1.35, 7.52, 12.53], [6.68, 3.27, 12.6], [4.1, 5.64, 12.62], [-0.49, 5.32, 12.7], [1.74, 5.74, 12.77], [7.93, 1.37, 12.77], [2.08, 3.5, 12.84], [0.86, 7.94, 12.92], [0.86, 0.82, 12.94], [4.45, 3.42, 13.01], [3.95, 8.74, 14.34], [7.54, 4.51, 14.43], [-2.35, 6.8, 14.44], [3.83, 1.87, 14.57], [4.64, 6.56, 14.66], [1.55, 2.19, 14.66], [-0.74, 2.5, 14.76], [2.35, 6.32, 14.89], [1.74, 8.61, 14.9], [5.33, 4.38, 14.98], [7.93, 0.96, 16.32], [2.24, 3.55, 16.39], [-0.86, 5.19, 16.4], [1.01, 0.88, 16.49], [-1.74, 7.38, 16.56], [4.45, 3.01, 16.56], [0.49, 7.81, 16.63], [5.18, 7.49, 16.71], [5.7, 1.11, 16.72], [1.35, 5.61, 16.8], [5.45, 4.3, 18.13], [1.35, 2.32, 18.21], [8.27, 2.14, 18.23], [2.6, 6.7, 18.36], [4.64, 0.0, 18.45], [-1.55, 4.38, 18.45], [3.58, 2.05, 18.55], [-2.08, 6.61, 18.68], [4.83, 6.43, 18.69], [0.74, 4.45, 18.77], [4.85, 3.14, 20.11], [0.49, 7.66, 20.2], [1.0, 1.23, 20.17], [5.67, 0.94, 20.27], [7.91, 1.34, 20.31], [1.76, 5.77, 20.32], [5.18, 7.83, 20.47], [7.08, 3.57, 20.53], [3.95, 5.19, 20.52], [-1.76, 7.78, 20.56], [0.89, 4.38, 21.87], [4.42, 0.14, 22.02], [3.79, 2.42, 21.99], [6.93, 6.19, 22.16], [1.52, 2.17, 22.23], [4.64, 6.48, 22.29], [2.4, 6.92, 22.32], [8.54, 1.91, 22.36], [-1.24, 4.19, 22.56], [2.21, 0.03, 22.53], [1.77, 5.3, 23.81], [5.32, 7.79, 24.12], [5.05, 0.9, 24.16], [3.95, 5.07, 24.09], [4.91, 3.14, 23.86], [-1.75, 7.41, 24.0], [7.09, 3.28, 24.37], [1.29, 3.12, 24.3], [-0.36, 5.75, 24.29], [7.31, 0.91, 23.95], [5.14, 4.68, 36.39], [7.03, 3.7, 35.83], [5.66, 3.22, 34.82], [7.55, 2.25, 34.15], [5.66, 3.22, 32.51], [6.52, 5.16, 31.85], [5.14, 4.68, 30.84], [7.03, 3.7, 30.18], [5.15, 4.67, 28.54], [7.02, 3.7, 27.88], [5.62, 3.2, 26.87], [7.52, 2.38, 26.24], [6.17, 1.76, 36.39], [8.06, 0.79, 35.83], [6.69, 0.3, 34.82], [5.49, 8.08, 34.15], [6.69, 0.3, 32.51], [7.55, 2.25, 31.85], [6.17, 1.76, 30.84], [8.06, 0.79, 30.17], [6.17, 1.76, 28.52], [8.05, 0.81, 27.82], [6.69, 0.34, 26.8], [5.48, 8.09, 26.16], [4.11, 7.6, 36.39], [6.0, 6.62, 35.83], [4.63, 6.14, 34.82], [6.52, 5.16, 34.15], [4.63, 6.14, 32.51], [5.49, 8.08, 31.85], [4.11, 7.59, 30.84], [6.0, 6.62, 30.17], [4.1, 7.61, 28.5], [6.01, 6.63, 27.83], [4.65, 6.13, 26.89], [6.51, 5.06, 26.24], [2.39, 3.71, 36.39], [4.28, 2.73, 35.83], [2.91, 2.25, 34.82], [4.8, 1.28, 34.15], [2.91, 2.25, 32.51], [3.77, 4.19, 31.85], [2.39, 3.71, 30.84], [4.28, 2.74, 30.18], [2.39, 3.7, 28.52], [4.28, 2.73, 27.85], [2.91, 2.27, 26.88], [4.76, 1.23, 26.1], [3.42, 0.79, 36.39], [2.22, 8.56, 35.83], [0.84, 8.08, 34.82], [2.74, 7.11, 34.15], [0.85, 8.08, 32.51], [4.8, 1.28, 31.85], [3.42, 0.79, 30.84], [2.22, 8.57, 30.17], [3.41, 0.79, 28.53], [2.21, 8.6, 27.82], [0.85, 8.06, 26.84], [2.77, 7.1, 26.3], [1.36, 6.62, 36.39], [3.25, 5.65, 35.83], [1.88, 5.16, 34.82], [3.77, 4.19, 34.15], [1.88, 5.16, 32.51], [2.74, 7.11, 31.85], [1.36, 6.62, 30.84], [3.25, 5.65, 30.17], [1.38, 6.62, 28.51], [3.26, 5.62, 27.86], [1.87, 5.14, 26.8], [3.79, 4.24, 26.22], [-0.36, 2.73, 36.39], [1.53, 1.76, 35.83], [0.16, 1.28, 34.82], [2.05, 0.3, 34.15], [0.16, 1.28, 32.51], [1.02, 3.22, 31.85], [-0.36, 2.73, 30.84], [1.53, 1.76, 30.18], [-0.36, 2.74, 28.54], [1.52, 1.79, 27.88], [0.14, 1.3, 26.86], [2.05, 0.34, 26.35], [-2.42, 8.57, 36.39], [-0.53, 7.59, 35.83], [-1.91, 7.11, 34.82], [-0.01, 6.14, 34.15], [-1.9, 7.11, 32.51], [2.05, 0.3, 31.85], [-2.42, 8.57, 30.84], [-0.53, 7.6, 30.17], [-2.41, 8.57, 28.51], [-0.53, 7.57, 27.84], [-1.91, 7.09, 26.78], [-0.01, 6.12, 26.17], [-1.39, 5.65, 36.39], [0.5, 4.68, 35.83], [-0.87, 4.19, 34.82], [1.02, 3.22, 34.15], [-0.87, 4.19, 32.51], [-0.01, 6.14, 31.85], [-1.39, 5.65, 30.84], [0.5, 4.68, 30.18], [-1.39, 5.65, 28.51], [0.52, 4.68, 27.84], [-0.85, 4.19, 26.92], [1.04, 3.14, 26.09]], "largest_force_eV_per_A": 0.069}, "run_times": ["structure search with the learned potential PET-MAD and D3 (208 atoms): 545 s on 16 vCPUs (AMD EPYC).", "r²SCAN+rVV10 potentials and edges of a bulk crystal in our DFT code (40 atoms): 15 s on 16 vCPUs (AMD EPYC).", "HSE06 band edges of a bulk crystal in our DFT code (40 atoms): 206 s on 60 vCPUs (AMD EPYC).", "r²SCAN+rVV10 relaxation of a slab in our DFT code, 9 runs (100 to 208 atoms): 235 to 6,183 s each on 16 vCPUs (AMD EPYC, Intel Xeon).", "r²SCAN+rVV10 single point of a slab in our DFT code, 3 runs (208 atoms): 2,309 to 2,679 s each on 60 vCPUs (AMD EPYC, Intel Xeon).", "r²SCAN+rVV10 single point of a slab in our DFT code, 2 runs (100 atoms): 329 to 333 s each on 16 vCPUs (AMD EPYC, Intel Xeon).", "r²SCAN+rVV10 relaxation of a slab in our DFT code, 2 runs (108 atoms): 35 to 93 s each on 16 vCPUs (AMD EPYC).", "r²SCAN+rVV10 single point of a slab in our DFT code, 2 runs (108 atoms): 99 to 106 s each on 16 vCPUs (AMD EPYC, Intel Xeon)."]}